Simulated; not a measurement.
{"material": "a (001) superlattice of perovskite BaTiO₃ and BaZrO₃, with 1 and 1 planes of cations in turn, stress-free", "wanted": "its energy against competing phases", "series": ["a (001) superlattice of perovskite BaTiO₃ and another oxide, with 1 and 1 planes of cations in turn, stress-free: that oxide changes", "a (hkl) superlattice of perovskite BaTiO₃ and BaZrO₃, with 1 and 1 planes of cations in turn, stress-free: the layers' plane changes", "a (001) superlattice of perovskite BaTiO₃ and BaZrO₃, stress-free: the number of planes of each changes"], "method": "Plane-wave PAW DFT in VASP 6.6.1 (a patched build, r10), at 0 K and without spin, in a neutral periodic cell, Ba₈Ti₄Zr₄O₂₄. It has a cutoff of 600 eV, mostly the GW potentials, a correction for Pulay stress, and 8 k-points, moved a quarter of a step off Γ. The learned potential PET-MAD searched for distortions from 34 shaken starts, and PBEsol relaxed its lowest 3 minima and went on from the lowest. Each functional relaxed the atoms and the lattice itself, and went on downhill wherever a vibration at Γ was unstable, alone or with a strain, whose stiffness was taken from the learned potential. So only distortions with this cell's period were tried. Each other phase has its own search and relaxations, in a cell and on a k-mesh of its own. HSE06's energies are for the r²SCAN+rVV10 structures, as PBEsol's on a fine k-mesh plus the hybrid's change from it on a coarse one.", "definitions": "A formula unit is that of the undoped host, BaTiO₃, with its share of any added or missing atoms. Energies have no zero-point or thermal part, and no surfaces. A cell's framework is the bonds of the cations on Ti's sites, up to 1.3 times each one's mean length. The cell counts as its phase while it keeps most of the ideal framework's bonds, gains few others, and keeps roughly its shape, so it may be tilted, distorted, or rebuilt around a dopant. Coordinations are Hoppe's effective ones. Other compounds of these elements, which weren't tried, may lie lower.", "known_errors": ["These energies have no check against measurements for such oxides.", "No superlattice has a check against measurements.", "In four cases, finer k-meshes moved these energies by up to 1.5 meV per formula unit (6% of that difference), and HSE06's by up to 4 meV (1% of that one).", "The learned potential slightly favours polar forms. Of the first 135 cells that were searched again from another seed, two ended lower, by 1 and 4 meV per formula unit. "], "a_formula_unit_could_split_into": {"perovskite BaTiO₃": 0.5, "perovskite BaZrO₃": 0.5}, "its energy over the compounds into which it could split, in meV per formula unit": {"r²SCAN+rVV10": 26.6, "PBEsol": 31.2, "LDA": 48.1, "HSE06": 11.3, "methods_agree_on_the_sign": "yes"}, "each_phase_in_r²SCAN+rVV10": {"perovskite": {"space_group": "Amm2", "a_b_c_A": [4.151, 4.151, 4.047], "volume_per_formula_unit_A3": 69.72, "mean_bond_A_and_coordination": {"Ba": [2.903, 11.8], "Ti": [1.909, 4.4], "Zr": [2.088, 6.0]}, "framework's_bonds": {"ideal": 48, "lost": 0, "new": 0}, "largest_shift_from_an_ideal_site_A": 0.24, "HSE06_gap_eV": 4.33}, "perovskite BaTiO₃": {"space_group": "R3m", "a_b_c_A": [4.005, 4.005, 4.007], "volume_per_formula_unit_A3": 64.27, "mean_bond_A_and_coordination": {"Ba": [2.829, 11.9], "Ti": [1.952, 5.1]}, "framework's_bonds": {"ideal": 24, "lost": 0, "new": 0}, "largest_shift_from_an_ideal_site_A": 0.19, "HSE06_gap_eV": 3.87}, "perovskite BaZrO₃": {"space_group": "I4/mcm", "a_b_c_A": [4.192, 4.197, 4.192], "volume_per_formula_unit_A3": 73.77, "mean_bond_A_and_coordination": {"Ba": [2.96, 11.9], "Zr": [2.098, 6.0]}, "framework's_bonds": {"ideal": 24, "lost": 0, "new": 0}, "largest_shift_from_an_ideal_site_A": 0.1, "HSE06_gap_eV": 4.75}}, "run_times": ["a search with the learned potential PET-MAD, 3 runs (20 to 40 atoms): 70 to 127 s each on 16 vCPUs (AMD EPYC, Intel Xeon).", "PBEsol relaxation in VASP, 4 runs (40 atoms): 322 to 410 s each on 32 vCPUs (AMD EPYC, Intel Xeon).", "PBEsol forces on displaced atoms in VASP, 2 runs (40 atoms): 1,815 to 1,877 s each on 32 vCPUs (AMD EPYC).", "r²SCAN+rVV10 relaxation in VASP, 2 runs (40 atoms): 865 to 1,637 s each on 32 vCPUs (AMD EPYC, Intel Xeon).", "PBEsol permittivity and Born charges by perturbation theory in VASP, 2 runs (40 atoms): 1,579 to 2,835 s each on 32 vCPUs (AMD EPYC, Intel Xeon).", "r²SCAN+rVV10 forces on displaced atoms in VASP, 3 runs (40 atoms): 1,044 to 1,505 s each on 32 vCPUs (AMD EPYC, Intel Xeon).", "r²SCAN+rVV10 relaxation under constant forces in VASP (40 atoms): 1,310 s on 32 vCPUs (AMD EPYC).", "r²SCAN+rVV10 levels on a fine mesh in VASP (40 atoms): 858 s on 32 vCPUs (Intel Xeon).", "PBEsol relaxation under constant forces in VASP (40 atoms): 379 s on 32 vCPUs (Intel Xeon).", "PBEsol levels on a fine mesh in VASP, 2 runs (40 atoms): 440 to 574 s each on 32 vCPUs (AMD EPYC).", "LDA relaxation in VASP, 2 runs (40 atoms): 406 to 799 s each on 32 vCPUs (AMD EPYC).", "LDA forces on displaced atoms in VASP, 4 runs (40 atoms): 307 to 1,125 s each on 32 vCPUs (AMD EPYC, Intel Xeon).", "LDA permittivity and Born charges by perturbation theory in VASP (40 atoms): 2,710 s on 32 vCPUs (Intel Xeon).", "LDA relaxation under constant forces in VASP (40 atoms): 432 s on 32 vCPUs (AMD EPYC).", "LDA levels on a fine mesh in VASP (40 atoms): 901 s on 32 vCPUs (AMD EPYC).", "HSE06 single point in VASP, 3 runs (20 to 40 atoms): 317 to 1,207 s each on 32 vCPUs (AMD EPYC).", "dielectric-dependent hybrid single point in VASP (40 atoms): 815 s on 32 vCPUs (AMD EPYC).", "PBEsol relaxation in VASP, 8 runs (20 atoms): 161 to 1,376 s each on 16 vCPUs (AMD EPYC, Intel Xeon).", "PBEsol forces on displaced atoms in VASP, 3 runs (20 atoms): 767 to 1,087 s each on 16 vCPUs (AMD EPYC).", "r²SCAN+rVV10 relaxation in VASP, 3 runs (20 atoms): 628 to 1,271 s each on 16 vCPUs (AMD EPYC, Intel Xeon).", "PBEsol permittivity and Born charges by perturbation theory in VASP, 2 runs (20 atoms): 784 to 1,120 s each on 16 vCPUs (AMD EPYC, Intel Xeon).", "r²SCAN+rVV10 forces on displaced atoms in VASP, 4 runs (20 atoms): 716 to 1,099 s each on 16 vCPUs (AMD EPYC).", "LDA relaxation in VASP, 2 runs (20 atoms): 174 to 296 s each on 16 vCPUs (AMD EPYC, Intel Xeon).", "LDA forces on displaced atoms in VASP, 2 runs (20 atoms): 508 to 547 s each on 16 vCPUs (AMD EPYC).", "PBEsol levels on a fine mesh in VASP, 2 runs (20 atoms): 147 to 291 s each on 16 vCPUs (AMD EPYC, Intel Xeon)."]}